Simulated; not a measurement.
{"material": "I-4 ZnAl₂Se₄(001) on P4/nmm AgLaOS(001)", "family": "junctions of semiconductors and insulators", "design": {"substrate": "AgLaOS", "film": "ZnAl2Se4", "fit": 1}, "method": "One abrupt interface between two stoichiometric slabs in vacuum, at 0 K, with the film strained to the substrate. Indices are on the axes of each space group's standard setting. Each crystal was relaxed beforehand in r²SCAN+rVV10 in VASP. The learned potential PET-MAD ranked its faces and endings, and with D3 chose the arrangement, and but for magnetic metals and some other magnets set the film's thinning and inner displacements and each slab's far face, which DFT holds as they are. r²SCAN+rVV10 in our DFT code (PAW, 480 eV, dipole correction) relaxed up to 6 Å on each side of the interface, and the same atoms of each slab alone, for up to three pairs of endings. The values are those of the pair with the highest work of separation less the cost of its two cuts, which is the potential's less what the bare slabs gain in DFT. Band edges are those of the unstrained bulk crystals in HSE06, plus any spin–orbit shift from r²SCAN in VASP, lined up by the atoms' potentials in each slab's middle, and followed to the interface along any field there.", "check_against_measurements": {"summary": "The valence offsets were compared with published measurements on 103 pairs, whatever face was measured, and the conduction offsets on 40, many of them derived from measured gaps. They were 0.91 and 0.93 eV off (root mean square). Half of the valence offsets were within 0.38 eV, but 19 missed by over 1 eV, and the worst by 3.9 eV. Sorted afterwards, those with a face that is said to be made neutral by a partly filled plane, or with a warning of a field, did no better than predicting no change, and those with a gap of over 6 eV were about 1.2 eV off. The work and the dipole are unchecked. About a fifth of the library was added after this comparison: most of its magnets, ordered alloys and semimetals, every crystal of over 24 atoms, and those with Pr, Nd or a noble gas.", "properties": {"valence offset": {"bar": "missed, with a mean error in a change of 0.92 eV, against a bar of 0.35 and 1.76 for predicting no change", "least_change_taken_as_resolved": "0.95 eV"}, "conduction offset": {"bar": "missed, with a mean error in a change of 0.70 eV, against a bar of 0.35 and 1.42 for predicting no change", "least_change_taken_as_resolved": "0.95 eV"}}}, "known_limit": "Our DFT code often warns that a k-mesh, which is shifted off Γ, lacks the crystal's symmetry. For 107 bulk crystals with that warning, the HSE06 gaps were within 0.1 eV of VASP's. Its effect on the slabs is untested.", "warnings": ["Nothing tests how far the two crystals would react in time, or whether this interface could be grown. Other faces, endings or oxygen contents can give very different values."], "caution": "Some of these results are doubtful; see the notes after them.", "substrate": {"formula": "AgLaOS", "space_group": "P4/nmm", "lattice_lengths_A": [4.052, 4.052, 9.009], "face": "(001)", "cells_in_the_ending": 1, "outer_planes_before_relaxing": "Ag, S at 1.7 Å (the cut goes through a plane of Ag₂, and leaves it partly filled, with Ag)", "on_the_relaxed_bare_face": "each element's outermost atom lies at a depth of 0.0 Å for Ag, 0.3 Å for S, 2.9 Å for La and 4.1 Å for O", "hse06_gap_eV": 2.39, "r2scan_rvv10_gap_without_spin_orbit_coupling_eV": 1.77, "spin_orbit_coupling_included": true, "bare_ionisation_energy_eV": 5.62, "bare_electron_affinity_eV": 3.23}, "film": {"formula": "ZnAl2Se4", "space_group": "I-4", "lattice_lengths_A": [5.543, 5.543, 10.852], "face": "(001)", "cells_in_the_ending": 2, "outer_planes_before_relaxing": "Al, Se₄ at 1.3 Å, Zn₂Al₂ at 2.7 Å", "on_the_relaxed_bare_face": "each element's outermost atom lies at a depth of 0.0 Å for Se, 0.5 Å for Al and 1.0 Å for Zn", "note": "The lattice lengths are the unstrained crystal's, and the bare levels the strained film's.", "hse06_gap_eV": 3.23, "r2scan_rvv10_gap_without_spin_orbit_coupling_eV": 2.89, "spin_orbit_coupling_included": true, "bare_ionisation_energy_eV": 6.84, "bare_electron_affinity_eV": 3.62}, "fit": "2 cells of ZnAl₂Se₄(001) on 4 of AgLaOS(001), with [110] along [100], in 65.7 Å² and 120 atoms; the film is strained by +3.4% and +3.4% in the plane and −3.7% along its normal", "values": {"valence_offset_eV": -0.5, "conduction_offset_eV": 0.33, "work_of_separation_J_per_m2": 1.72, "shortest_distance_across_A": 2.23, "interface_dipole_eV": 0.72, "alignment": "straddling (type I), with the lower conduction edge in AgLaOS and the higher valence edge in AgLaOS"}, "standard_errors": {}, "definitions": {"valence_offset_eV": "The film's valence edge less the substrate's.", "conduction_offset_eV": "The film's conduction edge less the substrate's.", "work_of_separation_J_per_m2": "The energy to part the interface into two relaxed slabs, with the film still strained.", "shortest_distance_across_A": "The shortest distance between an atom of the substrate and one of the film.", "interface_dipole_eV": "How far joining raises the film's levels against the substrate's, from where a common vacuum level puts them."}, "search": ["the learned potential PET-MAD, with D3's dispersion, relaxed 32 placings, and has a work of separation of 1.76 J/m² for this one", "AgLaOS ends, before relaxing and in one cell of its face, in Ag, S at 1.7 Å (the cut goes through a plane of Ag₂, and leaves it partly filled, with Ag)", "ZnAl₂Se₄(001) is made neutral by a partly filled outer plane, and ends, before relaxing and in 2 cells of its face, in Al, Se₄ at 1.3 Å, Zn₂Al₂ at 2.7 Å"], "other_endings": [], "bonding": "shortest distance across 2.23 Å (Al–S, the film's atom first); contacts within 1.17 times their covalent radii and 0.7 Å of both atoms' shortest: Al–S 3.0 per nm² at 2.23–2.27 Å, Se–Ag 12.2 per nm² at 2.61–3.00 Å", "structure": {"cell_A": [[8.104, 0.0, 0.0], [0.0, 8.104, 0.0], [0.0, 0.0, 51.2]], "symbols": "Ag S La O O La S Ag Ag S La O O La S Ag Ag S La O O La S Ag Ag S La O O La S Ag Ag S La O O La S Ag Ag S La O O La S Ag Ag S La O O La S Ag Ag S La O O La S Ag Al Se Se Se Se Zn Al Zn Al Se Se Se Se Al Al Se Se Se Se Zn Al Zn Al Se Se Se Se Al Al Se Se Se Se Zn Al Zn Al Se Se Se Se Al Al Se Se Se Se Zn Al Zn Al Se Se Se Se Al", "substrate_atoms": 64, "positions_from_the_learned_potential_A": [[0.0, 8.1, 6.76], [8.09, 2.02, 7.96], [2.02, 8.1, 9.61], [8.1, 8.1, 10.8], [2.03, 2.03, 10.83], [0.0, 2.03, 12.06], [2.03, 0.0, 13.59], [0.0, 0.0, 15.33], [2.03, 2.03, 15.33], [0.0, 2.03, 17.07], [2.03, 0.0, 18.6], [0.01, 0.0, 19.93], [2.01, 2.02, 19.81], [0.02, 2.06, 21.09], [2.18, 0.01, 22.8], [0.18, 4.0, 24.06], [0.0, 4.05, 6.76], [8.09, 6.07, 7.96], [2.02, 4.05, 9.61], [8.1, 4.05, 10.8], [2.03, 6.08, 10.83], [0.0, 6.08, 12.06], [2.03, 4.05, 13.59], [0.0, 4.05, 15.33], [2.03, 6.08, 15.33], [0.0, 6.08, 17.07], [2.03, 4.05, 18.6], [0.01, 4.05, 19.8], [2.03, 6.1, 19.8], [0.04, 6.03, 21.05], [2.04, 4.09, 22.45], [0.07, 0.02, 24.18], [4.05, 8.1, 6.76], [4.04, 2.02, 7.96], [6.08, 8.1, 9.61], [4.05, 8.1, 10.8], [6.08, 2.03, 10.83], [4.05, 2.03, 12.06], [6.08, 0.0, 13.59], [4.05, 0.0, 15.33], [6.08, 2.03, 15.33], [4.05, 2.03, 17.07], [6.08, 0.0, 18.6], [4.05, 0.0, 19.83], [6.09, 2.01, 19.84], [4.03, 2.06, 21.05], [5.72, 0.18, 22.94], [3.95, 4.05, 24.05], [4.05, 4.05, 6.76], [4.04, 6.07, 7.96], [6.08, 4.05, 9.61], [4.05, 4.05, 10.8], [6.08, 6.08, 10.83], [4.05, 6.08, 12.06], [6.08, 4.05, 13.59], [4.05, 4.05, 15.33], [6.08, 6.08, 15.33], [4.05, 6.08, 17.07], [6.08, 4.05, 18.6], [4.05, 4.06, 19.77], [6.09, 6.1, 19.84], [4.04, 6.06, 21.04], [6.05, 3.93, 22.49], [6.2, 5.99, 23.79], [7.97, 4.09, 42.85], [5.99, 4.05, 44.05], [5.86, 0.11, 44.44], [1.97, 8.07, 44.44], [1.85, 4.14, 44.06], [5.68, 6.37, 43.01], [5.76, 1.87, 42.95], [2.16, 1.82, 43.02], [2.07, 6.32, 42.95], [3.95, 1.97, 41.36], [7.87, 1.99, 41.6], [8.06, 6.2, 41.6], [3.88, 6.22, 41.36], [7.97, 0.04, 40.12], [3.92, 4.09, 40.25], [5.91, 8.1, 38.99], [5.97, 4.13, 38.99], [1.86, 4.05, 38.99], [1.92, 0.08, 38.99], [5.94, 2.06, 37.61], [5.94, 6.12, 37.61], [1.89, 6.12, 37.61], [1.89, 2.06, 37.61], [3.96, 6.09, 36.22], [7.93, 6.15, 36.23], [8.01, 2.04, 36.22], [3.87, 2.1, 36.23], [7.97, 4.09, 34.99], [3.92, 0.04, 34.99], [5.91, 4.05, 33.76], [5.97, 0.08, 33.76], [1.86, 8.1, 33.76], [1.92, 4.13, 33.76], [5.94, 6.12, 32.38], [5.94, 2.06, 32.38], [1.89, 2.06, 32.38], [1.89, 6.12, 32.38], [3.96, 2.04, 31.0], [7.93, 2.1, 31.0], [8.01, 6.09, 31.0], [3.87, 6.15, 31.0], [7.97, 0.04, 29.78], [3.91, 4.09, 29.78], [5.89, 0.01, 28.57], [5.93, 4.14, 28.49], [1.88, 4.03, 28.51], [1.95, 0.1, 28.58], [5.99, 2.04, 27.14], [5.97, 6.16, 27.17], [1.88, 6.14, 27.23], [1.84, 2.04, 27.13], [3.94, 6.23, 25.76], [7.96, 6.04, 25.88], [8.0, 2.08, 25.8], [3.87, 2.01, 25.77], [3.87, 0.1, 24.27]], "relaxed_positions_A": [[0.0, 8.1, 6.76], [8.09, 2.02, 7.96], [2.02, 8.1, 9.61], [8.1, 8.1, 10.8], [2.03, 2.03, 10.83], [0.0, 2.03, 12.06], [2.03, 0.0, 13.59], [0.0, 0.0, 15.33], [2.03, 2.03, 15.33], [0.0, 2.03, 17.07], [2.03, 0.0, 18.6], [0.0, -0.0, 19.94], [2.01, 2.01, 19.82], [0.02, 2.06, 21.08], [2.18, -0.0, 22.85], [0.2, 4.02, 24.09], [0.0, 4.05, 6.76], [8.09, 6.07, 7.96], [2.02, 4.05, 9.61], [8.1, 4.05, 10.8], [2.03, 6.08, 10.83], [0.0, 6.08, 12.06], [2.03, 4.05, 13.59], [0.0, 4.05, 15.33], [2.03, 6.08, 15.33], [0.0, 6.08, 17.07], [2.03, 4.05, 18.6], [0.0, 4.05, 19.81], [2.02, 6.09, 19.81], [0.04, 6.02, 21.05], [2.03, 4.08, 22.46], [0.05, 0.02, 24.19], [4.05, 8.1, 6.76], [4.04, 2.02, 7.96], [6.08, 8.1, 9.61], [4.05, 8.1, 10.8], [6.08, 2.03, 10.83], [4.05, 2.03, 12.06], [6.08, 0.0, 13.59], [4.05, 0.0, 15.33], [6.08, 2.03, 15.33], [4.05, 2.03, 17.07], [6.08, 0.0, 18.6], [4.05, -0.0, 19.84], [6.09, 2.01, 19.84], [4.03, 2.06, 21.05], [5.72, 0.16, 22.99], [3.92, 4.08, 24.1], [4.05, 4.05, 6.76], [4.04, 6.07, 7.96], [6.08, 4.05, 9.61], [4.05, 4.05, 10.8], [6.08, 6.08, 10.83], [4.05, 6.08, 12.06], [6.08, 4.05, 13.59], [4.05, 4.05, 15.33], [6.08, 6.08, 15.33], [4.05, 6.08, 17.07], [6.08, 4.05, 18.6], [4.05, 4.06, 19.78], [6.09, 6.09, 19.85], [4.04, 6.05, 21.05], [6.05, 3.91, 22.54], [6.18, 5.96, 23.83], [7.97, 4.1, 42.89], [5.98, 4.05, 44.09], [5.85, 0.12, 44.47], [1.96, 8.07, 44.48], [1.84, 4.14, 44.09], [5.68, 6.37, 43.05], [5.76, 1.87, 42.99], [2.15, 1.82, 43.05], [2.07, 6.32, 42.99], [3.94, 1.97, 41.4], [7.87, 1.99, 41.63], [8.05, 6.21, 41.63], [3.88, 6.22, 41.4], [7.97, 0.05, 40.15], [3.91, 4.1, 40.29], [5.91, 8.11, 39.03], [5.97, 4.14, 39.03], [1.86, 4.05, 39.03], [1.92, 0.08, 39.03], [5.94, 2.07, 37.64], [5.94, 6.12, 37.64], [1.89, 6.12, 37.64], [1.88, 2.07, 37.64], [3.95, 6.1, 36.26], [7.92, 6.15, 36.27], [8.01, 2.04, 36.26], [3.87, 2.1, 36.27], [7.97, 4.1, 35.03], [3.91, 0.05, 35.03], [5.91, 4.05, 33.8], [5.97, 0.08, 33.8], [1.86, 8.11, 33.8], [1.92, 4.14, 33.8], [5.94, 6.12, 32.42], [5.94, 2.07, 32.42], [1.89, 2.07, 32.42], [1.88, 6.12, 32.42], [3.95, 2.04, 31.03], [7.92, 2.1, 31.04], [8.01, 6.1, 31.03], [3.87, 6.15, 31.04], [7.96, 0.05, 29.8], [3.91, 4.1, 29.8], [5.87, 0.02, 28.61], [5.93, 4.15, 28.52], [1.87, 4.04, 28.54], [1.95, 0.11, 28.61], [5.99, 2.05, 27.17], [5.97, 6.17, 27.21], [1.88, 6.15, 27.27], [1.83, 2.04, 27.15], [3.94, 6.24, 25.8], [7.96, 6.05, 25.91], [7.99, 2.09, 25.82], [3.87, 2.01, 25.8], [3.87, 0.1, 24.3]], "largest_force_eV_per_A": 0.07}, "notes_on_the_results": {"warnings": ["AgLaOS's bare levels, and so the dipole, are those of its partly filled plane, and may be far from a real surface's. So may the line-up, where the crystals hardly bond.", "Alone, the slab of ZnAl₂Se₄ has states deep in its gap, as a face that isn't fully reconstructed does. Its bare levels, the dipole and the work may therefore be far from a real surface's, and so may the line-up where the crystals hardly bond.", "The joined cell has rearranged, moving an atom of Ag in AgLaOS by 3.0 Å, and another search could end elsewhere.", "Alone, the slab of AgLaOS has rearranged, moving an atom of Ag by 3.0 Å, much as in the joined cell. Its bare levels are that slab's, and the work is measured against it.", "Alone, the slab of ZnAl₂Se₄ has rearranged, moving an atom of Al by 2.7 Å. Its bare levels are that slab's, and the work is measured against it."]}, "run_times": ["structure search with the learned potential PET-MAD and D3 (120 atoms): 229 s on 16 vCPUs (AMD EPYC).", "r²SCAN+rVV10 potentials and edges of a bulk crystal in our DFT code, 2 runs (7 to 8 atoms): 7 to 13 s each on 16 vCPUs (AMD EPYC, Intel Xeon).", "HSE06 band edges of a bulk crystal in our DFT code, 2 runs (7 to 8 atoms): 12 to 17 s each on 16 vCPUs (AMD EPYC, Intel Xeon).", "r²SCAN+rVV10 relaxation of a slab in our DFT code, 3 runs (56 to 120 atoms): 36 to 159 s each on 16 vCPUs (AMD EPYC, Intel Xeon).", "r²SCAN+rVV10 single point of a slab in our DFT code, 3 runs (56 to 120 atoms): 94 to 431 s each on 16 vCPUs (Intel Xeon)."]}